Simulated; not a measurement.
{"formula": "Fr2SnTe2Se", "space_group": "C2/m", "property": "Bader charges", "method": {"name": "r²SCAN+rVV10, with Bader's analysis of the density", "program": "our DFT code", "known_error": "In our tests on over 100 crystals, our DFT code's and VASP's mean charges of an element differed by 0.01 e in the median, and by about 0.3 e at most, in perchlorates, where our DFT code's match a calculation with all the electrons."}, "notes": ["Sites are numbered by element in the order of the structure's list, and are given only where an element's atoms differ by 0.05 e or more.", "A Bader charge is not an oxidation state: in a salt it's usually smaller, and in an alloy it also counts how the atoms share the space.", "Our own script averages the atoms' charges, and gives any maximum of the density on a bond between two like atoms of a non-metal or metalloid to those atoms.", "The values leave out spin–orbit coupling.", "The remaining notes are on the crystal's structure and ground state.", "Nearly all the compounds of Fr from which the hull is built are copies of like elements' compounds, so a missing competing phase is likelier than usual.", "The gap in r²SCAN+rVV10 is typically 20 to 30% too narrow, by our tests.", "With spin–orbit coupling a gap in r²SCAN+rVV10 is usually too narrow, so it needn't be nearer the real one than the gap without."], "structure": {"cell": {"a": 15.312, "b": 7.835, "c": 11.184, "beta": 124.94}, "sites": [["Fr", "4i", 0.0903, 0, 0.351], ["Fr", "4i", 0.2813, 0, 0.1606], ["Sn", "4i", 0.3878, 0, 0.8147], ["Te", "4i", 0.1913, 0, 0.7559], ["Te", "4i", 0.4067, 0, 0.5901], ["Se", "4g", 0, 0.2536, 0]], "relaxed_in": "r²SCAN+rVV10", "starting_structure": "a guess, made by putting other elements into another crystal's structure, with its cell estimated from like compounds, by learned potentials and a fit to DFT's volumes"}, "values": {"mean_charges_e": {"Fr": 0.79, "Sn": 0.99, "Te": -0.84, "Se": -0.9}, "charges_of_unlike_sites_e": {"Te1": -0.86, "Te2": -0.81}, "mean_basin_volumes_Å3": {"Fr": 46.6, "Sn": 24.1, "Te": 57.6, "Se": 42.1}}, "ground_state": {"method": "r²SCAN+rVV10", "program": "our DFT code", "energy_above_hull_meV_per_atom": 3, "magnetic_order": "none"}, "run_times": {"this_property": ["Our DFT code, r²SCAN+rVV10 single point with Bader charges (12 atoms, 72 k-points): 53 s on 16 vCPUs (Intel Xeon)."]}}